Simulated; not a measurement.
{"formula": "Na2Os4O7(SeO3)4", "space_group": "P-1", "property": "magnetic ground state among collinear orders", "method": {"name": "r²SCAN", "program": "dft", "known_error": "On insulators without a U in our tests, it told rightly whether a magnet has a net moment or is an antiferromagnet in 124 of 135, missed measured ordered moments by 0.4 μB on average, and gave an order to 9 of 22 that really have none. Its competing phases and elements may have used any of our builds. Put on one zero, their energies agreed within 0.13 meV per atom in nine of ten, but about one magnetic run in fifty ended in another state."}, "notes": ["The moments are spins alone, and a site's is that within a sphere whose radius is about 0.4 of its atom's shortest bond. That holds only a third to three quarters of a 4d or 5d ion's spin.", "A label such as Os1 counts that element's sites, in the structure's order.", "The values with spin–orbit coupling rest on a further run, with no atom moved and the spins started along c. All the others leave it out.", "The magnetic orders were compared without spin–orbit coupling, which is strong on Os, and can change which is lowest."], "caution": "Some of these results are doubtful; see the notes after them.", "values": {"magnetic_order": "antiferromagnetic", "kind_of_order_is_decided_in_this_method": true, "net_moment_μB_per_formula_unit": 0.0, "site_moments_μB": {"Os1": [0.77, -0.77], "Os2": [0.81, -0.81], "O2": [0.09, -0.09], "O5": [0.04, -0.04]}, "with_spin_orbit": {"sizes_of_spin_moments_μB": {"Os": 0.74}}, "without_it_on_the_same_k_points": {"sizes_of_spin_moments_μB": {"Os": 0.79}}, "list_of_orders": [{"order": "the ground state's order (spins opposed in all of the Os1–Os2 pairs at 3.70 Å, all of the Os1–Os1 pairs at 3.73 Å, all of the Os2–Os2 pairs at 3.73 Å, all of the Os1–Os1 pairs at 3.77 Å, all of the Os2–Os2 pairs at 4.96 Å and all of the Os1–Os2 pairs at 6.44 Å)", "energy_meV_per_magnetic_atom": -85}, {"order": "spins opposed in all of the Os1–Os2 pairs at 3.70 Å, all of the Os1–Os1 pairs at 3.73 Å, all of the Os2–Os2 pairs at 3.73 Å, all of the Os1–Os1 pairs at 3.77 Å, all of the Os2–Os2 pairs at 4.96 Å and none of the Os1–Os2 pairs at 6.44 Å", "energy_meV_per_magnetic_atom": -84}, {"order": "spins opposed in all of the Os1–Os2 pairs at 3.70 Å, all of the Os1–Os1 pairs at 3.73 Å, all of the Os2–Os2 pairs at 3.73 Å, all of the Os1–Os1 pairs at 3.77 Å, none of the Os2–Os2 pairs at 4.96 Å and all of the Os1–Os2 pairs at 6.44 Å", "energy_meV_per_magnetic_atom": -79}, {"order": "parallel spins (0.3 μB on only half of the Os)", "energy_meV_per_magnetic_atom": 0}]}, "structure": {"cell": {"a": 3.76, "b": 9.94, "c": 10.733, "alpha": 105.97, "beta": 89.96, "gamma": 98}, "sites": [["Na", "2i", 0.2893, 0.4477, 0.3616], ["Os", "2i", 0.0173, 0.052, 0.1824], ["Os", "2i", 0.12, 0.318, 0.7985], ["Se", "2i", 0.1652, 0.6788, 0.9161], ["Se", "2i", 0.2168, 0.788, 0.5114], ["O", "1a", 0, 0, 0], ["O", "2i", 0.0468, 0.1305, 0.7996], ["O", "2i", 0.0794, 0.1332, 0.3749], ["O", "2i", 0.1067, 0.2573, 0.1776], ["O", "2i", 0.1359, 0.2819, 0.6083], ["O", "2i", 0.1679, 0.3824, 0.9942], ["O", "2i", 0.198, 0.5266, 0.7959], ["O", "2i", 0.2554, 0.6407, 0.5503], ["O", "2i", 0.3757, 0.6752, 0.2015], ["O", "2i", 0.4769, 0.9392, 0.8126]], "relaxed_in": "r²SCAN", "starting_structure": "a guess, made by putting other elements into another crystal's structure, and relaxing or resizing it with learned potentials"}, "ground_state": {"method": "r²SCAN", "program": "dft", "energy_above_hull_meV_per_atom": 0}, "notes_on_the_results": {"notes": ["By their coarse meshes of k-points, the list's energies can be several meV off.", "Spins are opposed in all of the Os1–Os2 pairs at 3.70 Å and in all of the Os1–Os1 pairs at 3.76 Å. The pairs that O bridges at over 140° are Os–O–Os at 3.70 Å (175°) and 3.76 Å (175 to 180°), all opposed.", "This is the lowest state found from 37 collinear starts. The list's distances and energies, per Os, are from rougher runs with fewer k-points, on the structure relaxed from parallel spins. With the two compared states relaxed and with the full k-points, this state lies 99 meV per Os below parallel spins. The list leaves out further states, from −79 up. In the list, the state at 0 is a metal.", "Without a U, the gap in r²SCAN of a compound with moments on an open d shell can be several times too narrow."]}}